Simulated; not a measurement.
{"formula": "Rb2Ra2O3", "space_group": "C2/m", "property": "Bader charges", "method": {"name": "r²SCAN+rVV10, with Bader's analysis of the density", "program": "our DFT code", "known_error": "In our tests on over 100 crystals, our DFT code's and VASP's mean charges of an element differed by 0.01 e in the median, and by about 0.3 e at most, in perchlorates, where our DFT code's match a calculation with all the electrons."}, "notes": ["A Bader charge is not an oxidation state: in a salt it's usually smaller, and in an alloy it also counts how the atoms share the space.", "Our own script averages the atoms' charges, and gives any maximum of the density on a bond between two like atoms of a non-metal or metalloid to those atoms.", "The values leave out spin–orbit coupling.", "The remaining notes are on the crystal's structure and ground state.", "Nearly all the compounds of Ra from which the hull is built are copies of like elements' compounds, so a missing competing phase is likelier than usual."], "caution": "The crystal's structure or ground state is in some doubt; see the notes after the results.", "values": {"mean_charges_e": {"Rb": 0.76, "Ra": 1.46, "O": -1.48}, "mean_basin_volumes_Å3": {"Rb": 29.2, "Ra": 33.7, "O": 18.9}}, "structure": {"cell": {"a": 13.495, "b": 4.025, "c": 6.976, "beta": 102.81}, "sites": [["Rb", "4i", 0.1483, 0, 0.3657], ["Ra", "4i", 0.3758, 0, 0.1053], ["O", "2a", 0, 0, 0], ["O", "4i", 0.2432, 0, 0.7813]], "relaxed_in": "r²SCAN+rVV10", "starting_structure": "a guess, made by putting other elements into another crystal's structure, with its cell estimated from like compounds, by learned potentials and a fit to DFT's volumes"}, "ground_state": {"method": "r²SCAN+rVV10", "program": "our DFT code", "energy_above_hull_meV_per_atom": 34, "magnetic_order": "none"}, "notes_on_the_results": {"notes": ["The remaining notes are on the crystal's structure and ground state.", "At its size, the gap in r²SCAN+rVV10 is typically 20 to 40% too narrow, by our tests, and can be under half the real one."]}, "run_times": {"this_property": ["Our DFT code, r²SCAN+rVV10 single point with Bader charges (7 atoms, 225 k-points): 37 s on 4 vCPUs (Intel Xeon)."]}}